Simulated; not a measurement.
{"material": "P4/mmm TiAl(110) on C2/m Sb₂AsS₂(20-1)", "family": "metals on semiconductors and insulators", "design": {"substrate": "Sb2AsS2", "film": "TiAl", "fit": 1}, "method": "One abrupt interface between two stoichiometric slabs in vacuum, at 0 K, with the film strained to the substrate. Indices are on the axes of each space group's standard setting. Each crystal was relaxed beforehand in r²SCAN+rVV10 in VASP. The learned potential PET-MAD ranked its faces and endings, and with D3 chose the arrangement, and but for magnetic metals and some other magnets set the film's thinning and inner displacements and each slab's far face, which DFT holds as they are. r²SCAN+rVV10 in our DFT code (PAW, 480 eV, dipole correction) relaxed up to 6 Å on each side of the interface, and the same atoms of each slab alone, for up to three pairs of endings. The values are those of the pair with the highest work of separation less the cost of its two cuts, which is the potential's less what the bare slabs gain in DFT. Band edges are those of the unstrained bulk crystals in HSE06, plus any spin–orbit shift from r²SCAN in VASP, lined up by the atoms' potentials in each slab's middle, and followed to the interface along any field there.", "check_against_measurements": {"summary": "The barriers were compared with published measurements on 249 pairs, whatever face was measured and with a pair's two barriers related by its measured gap, and were 0.45 eV off for electrons and 0.53 for holes (root mean square), with the largest misses on wide gaps. Their differences between two substrates under one metal beat predicting none, though for electrons only narrowly without the gaps of over 5 eV, but those between two metals on one substrate didn't: they were 0.44 eV off against 0.38, though 70% of those measured at 0.2 eV or more had the right sign. The works were compared with those of 62 pairs, mostly from liquid drops on ceramics or glass and then raised by 28% (the median by which the solid metals' calculated surface energies exceed their liquids' measured surface tensions), and were 0.76 J/m² too high on average, most of all on nitrides, SiC and diamond, and their differences were worse than predicting none (1.04 against 0.54 J/m²). The dipole is unchecked. Where two metals' barriers were calculated to differ by 0.65 eV or more, the measured difference was typically a third of that, so a ranking of metals is the calculation's, and may not hold in real contacts. The 25 electron barriers that were calculated at 0.6 eV or less, with 1.5 eV or more for holes, were 0.5 eV too low on average. About a fifth of the library was added after this comparison: most of its magnets, ordered alloys and semimetals, every crystal of over 24 atoms, and those with Pr, Nd or a noble gas. Eleven electron barriers with those metals, seven of them Cr's, were then 0.77 eV off, or 0.43 without Cr on BN, which was 2.2 eV too low. Three more were stopped unfinished.", "properties": {"electron barrier": {"bar": "missed, with an error in a change of substrate of 0.63 eV, against a bar of 0.40 and 1.31 for predicting no change", "least_change_taken_as_resolved": "0.65 eV"}, "hole barrier": {"bar": "missed, with an error in a change of substrate of 0.80 eV, against a bar of 0.40 and 1.71 for predicting no change", "least_change_taken_as_resolved": "0.8 eV"}}, "failed": {"a barrier's change between two metals on one substrate": "an error of 0.44 eV, against a bar of 0.40 and 0.38 for predicting no change", "work of separation": "an error in a change of 1.04 J/m², against a bar of 0.45 and 0.54 for predicting no change"}}, "known_limit": "Against measurements of liquid metals on crystals with a gap, this method's works of separation did worse than predicting no change. They are those of ideal, clean faces, and can be many times the measured ones, above all on diamond, SiC and nitrides. Our DFT code often warns that a k-mesh, which is shifted off Γ, lacks the crystal's symmetry. For 107 bulk crystals with that warning, the HSE06 gaps were within 0.1 eV of VASP's. Its effect on the slabs is untested.", "warnings": ["Nothing tests how far the two crystals would react in time, or whether this interface could be grown. Other faces, endings or oxygen contents can give very different values."], "caution": "Some of these results are doubtful; see the notes after them.", "substrate": {"formula": "Sb2AsS2", "space_group": "C2/m", "lattice_lengths_A": [10.871, 3.943, 12.561], "face": "(20-1)", "cells_in_the_ending": 1, "outer_planes_before_relaxing": "Sb₂AsS, S at 0.5 Å, SbAsS₂ at 2.6 Å, Sb at 2.9 Å", "on_the_relaxed_bare_face": "each element's outermost atom lies at a depth of 0.0 Å for Sb, 0.2 Å for S and 0.2 Å for As", "hse06_gap_eV": 0.61, "r2scan_rvv10_gap_without_spin_orbit_coupling_eV": 0.35, "spin_orbit_coupling_included": true, "bare_ionisation_energy_eV": 4.52, "bare_electron_affinity_eV": 3.92}, "film": {"formula": "TiAl", "space_group": "P4/mmm", "lattice_lengths_A": [2.806, 2.806, 4.061], "face": "(110)", "cells_in_the_ending": 1, "outer_planes_before_relaxing": "TiAl, TiAl at 2.0 Å", "on_the_relaxed_bare_face": "each element's outermost atom lies at a depth of 0.0 Å for Al and 0.0 Å for Ti", "note": "The lattice lengths are the unstrained crystal's, and the bare levels the strained film's.", "bare_work_function_eV": 4.09}, "fit": "8 cells of TiAl(110) on 3 of Sb₂AsS₂(20-1), with [1-1-1] along [010], in 135.3 Å² and 246 atoms; the film is strained by +4.6% and +0.4% in the plane and −2.3% along its normal", "values": {"electron_barrier_eV": 0.38, "hole_barrier_eV": 0.22, "work_of_separation_J_per_m2": 1.91, "shortest_distance_across_A": 2.28, "interface_dipole_eV": -0.21}, "standard_errors": {}, "definitions": {"electron_barrier_eV": "The substrate's conduction edge less the Fermi level.", "hole_barrier_eV": "The Fermi level less the substrate's valence edge.", "work_of_separation_J_per_m2": "The energy to part the interface into two relaxed slabs, with the film still strained.", "shortest_distance_across_A": "The shortest distance between an atom of the substrate and one of the film.", "interface_dipole_eV": "How far joining raises the film's levels against the substrate's, from where a common vacuum level puts them."}, "search": ["the learned potential PET-MAD, with D3's dispersion, relaxed 32 placings, and has a work of separation of 2.09 J/m² for this one", "Sb₂AsS₂ ends, before relaxing and in one cell of its face, in Sb₂AsS, S at 0.5 Å, SbAsS₂ at 2.6 Å, Sb at 2.9 Å", "TiAl ends, before relaxing and in one cell of its face, in TiAl, TiAl at 2.0 Å", "TiAl's (110) is (100) on the fcc-like axes that are often used for it"], "other_endings": [], "bonding": "shortest distance across 2.28 Å (Al–S, the film's atom first); contacts within 1.17 times their covalent radii and 0.7 Å of both atoms' shortest: Al–S 4.4 per nm² at 2.28–2.39 Å, Ti–S 8.1 per nm² at 2.36–2.54 Å, Al–As 3.0 per nm² at 2.42–2.79 Å, Ti–As 4.4 per nm² at 2.50–2.99 Å, Al–Sb 3.7 per nm² at 2.68–2.89 Å, Ti–Sb 5.2 per nm² at 2.74–3.06 Å", "structure": {"cell_A": [[-11.83, 0.0, 0.0], [-5.915, -11.437, 0.0], [0.0, 0.0, 50.4]], "symbols": "Sb S As Sb S S Sb As S Sb Sb S As Sb S S Sb As S Sb Sb S As Sb S S Sb As S Sb Sb S As Sb S S Sb As S Sb Sb S As Sb S S Sb As S Sb Sb S As Sb S S Sb As S Sb Sb S As Sb S S Sb As S Sb Sb S As Sb S S Sb As S Sb Sb S As Sb S S Sb As S Sb Sb S As Sb S S Sb As S Sb Sb S As Sb S S Sb As S Sb Sb S As Sb S S Sb As S Sb Sb S As Sb S S Sb As S Sb Sb S As Sb S S Sb As S Sb Sb S As Sb S S Sb As S Sb Ti Al Ti Al Ti Al Ti Al Ti Al Ti Al Ti Al Ti Al Ti Al Ti Al Ti Al Ti Al Ti Al Ti Al Ti Al Ti Al Ti Al Ti Al Ti Al Ti Al Ti Al Ti Al Ti Al Ti Al Ti Al Ti Al Ti Al Ti Al Ti Al Ti Al Ti Al Ti Al Ti Al Ti Al Ti Al Ti Al Ti Al Ti Al Ti Al Ti Al Ti Al Ti Al Ti Al Ti Al Ti Al Ti Al Ti Al Ti Al", "substrate_atoms": 150, "positions_from_the_learned_potential_A": [[-11.84, -8.2, 6.96], [-13.8, -11.09, 7.14], [-13.81, -6.39, 7.15], [-1.97, -1.64, 7.15], [-11.83, -3.49, 7.39], [-11.83, -8.93, 9.31], [-13.8, -10.78, 9.55], [-13.81, -6.03, 9.55], [-1.97, -1.34, 9.57], [-11.84, -4.21, 9.77], [-13.8, -8.1, 12.33], [-11.83, -11.0, 12.57], [-11.83, -6.28, 12.58], [-11.83, -1.57, 12.59], [-1.97, -3.41, 12.85], [-13.8, -8.81, 14.73], [-11.83, -10.66, 14.99], [-11.83, -5.95, 14.99], [-11.83, -1.23, 15.01], [-13.8, -4.12, 15.24], [-11.83, -7.99, 17.76], [-13.8, -10.88, 18.0], [-13.8, -6.17, 18.01], [-1.97, -1.45, 18.02], [-11.83, -3.3, 18.28], [-11.83, -8.7, 20.16], [-13.8, -10.55, 20.42], [-13.8, -5.83, 20.43], [-1.97, -1.12, 20.44], [-11.83, -4.01, 20.68], [-13.8, -7.88, 23.2], [-11.83, -10.77, 23.44], [-11.83, -6.05, 23.45], [-11.83, -1.34, 23.45], [-1.97, -3.19, 23.71], [-13.8, -8.59, 25.6], [-11.83, -10.43, 25.86], [-11.83, -5.72, 25.86], [-11.83, -1.0, 25.87], [-13.8, -3.9, 26.11], [-12.05, -7.59, 28.83], [-13.67, -10.77, 29.39], [-13.99, -6.09, 29.92], [-1.76, -1.55, 28.38], [-11.77, -3.15, 28.87], [-11.15, -7.85, 31.31], [-13.91, -9.8, 32.11], [-13.69, -6.5, 32.36], [-1.95, -1.06, 32.48], [-12.55, -4.04, 31.14], [-7.89, -8.2, 6.96], [-9.86, -11.09, 7.14], [-9.86, -6.39, 7.15], [-9.86, -1.64, 7.15], [-7.89, -3.49, 7.39], [-7.89, -8.93, 9.31], [-9.86, -10.78, 9.55], [-9.86, -6.03, 9.55], [-9.86, -1.34, 9.57], [-7.89, -4.21, 9.77], [-9.86, -8.1, 12.33], [-7.89, -11.0, 12.57], [-7.89, -6.28, 12.58], [-7.89, -1.57, 12.59], [-9.86, -3.41, 12.85], [-9.86, -8.81, 14.73], [-7.89, -10.66, 14.99], [-7.89, -5.95, 14.99], [-7.89, -1.23, 15.01], [-9.86, -4.12, 15.24], [-7.89, -7.99, 17.76], [-9.86, -10.88, 18.0], [-9.86, -6.17, 18.01], [-9.86, -1.45, 18.02], [-7.89, -3.3, 18.28], [-7.89, -8.7, 20.16], [-9.86, -10.55, 20.42], [-9.86, -5.83, 20.43], [-9.86, -1.12, 20.44], [-7.89, -4.01, 20.68], [-9.86, -7.88, 23.2], [-7.89, -10.77, 23.44], [-7.89, -6.05, 23.45], [-7.89, -1.34, 23.45], [-9.86, -3.19, 23.71], [-9.86, -8.59, 25.6], [-7.89, -10.43, 25.86], [-7.89, -5.72, 25.86], [-7.89, -1.0, 25.87], [-9.86, -3.9, 26.11], [-8.03, -7.65, 28.64], [-10.07, -10.51, 28.87], [-9.98, -5.85, 28.87], [-9.49, -1.14, 29.16], [-8.02, -3.04, 29.45], [-8.06, -7.22, 32.42], [-8.85, -9.53, 30.85], [-10.44, -5.65, 31.31], [-10.29, -1.5, 32.13], [-7.76, -3.73, 32.01], [-15.78, -8.2, 6.96], [-5.92, -11.09, 7.14], [-5.92, -6.39, 7.15], [-5.91, -1.64, 7.15], [-3.94, -3.49, 7.39], [-15.77, -8.93, 9.31], [-5.92, -10.78, 9.55], [-5.92, -6.03, 9.55], [-5.91, -1.34, 9.57], [-3.95, -4.21, 9.77], [-5.92, -8.1, 12.33], [-15.77, -11.0, 12.57], [-3.94, -6.28, 12.58], [-3.94, -1.57, 12.59], [-5.92, -3.41, 12.85], [-5.92, -8.81, 14.73], [-15.77, -10.66, 14.99], [-3.94, -5.95, 14.99], [-3.94, -1.23, 15.01], [-5.92, -4.12, 15.24], [-15.77, -7.99, 17.76], [-5.92, -10.88, 18.0], [-5.92, -6.17, 18.01], [-5.92, -1.45, 18.02], [-3.94, -3.3, 18.28], [-15.77, -8.7, 20.16], [-5.92, -10.55, 20.42], [-5.92, -5.83, 20.43], [-5.92, -1.12, 20.44], [-3.94, -4.01, 20.68], [-5.92, -7.88, 23.2], [-15.77, -10.77, 23.44], [-3.94, -6.05, 23.45], [-3.94, -1.34, 23.45], [-5.92, -3.19, 23.71], [-5.92, -8.59, 25.6], [-15.77, -10.43, 25.86], [-3.94, -5.72, 25.86], [-3.94, -1.0, 25.87], [-5.92, -3.9, 26.11], [-4.27, -7.47, 28.59], [-5.36, -9.75, 28.6], [-6.16, -5.96, 29.4], [-5.72, -0.91, 29.37], [-3.53, -2.71, 29.57], [-5.45, -9.91, 32.44], [-6.49, -11.13, 30.29], [-4.94, -6.74, 32.64], [-5.4, -0.65, 32.05], [-4.53, -3.9, 31.69], [-10.82, -6.77, 43.42], [-7.86, -6.77, 43.44], [-12.29, -8.2, 41.5], [-9.33, -8.19, 41.55], [-10.81, -6.77, 39.59], [-10.81, -9.63, 39.6], [-12.31, -8.2, 37.68], [-9.36, -8.19, 37.69], [-10.78, -6.77, 35.75], [-10.89, -9.64, 35.72], [-12.18, -8.13, 33.56], [-9.39, -8.29, 33.96], [-7.86, -3.91, 43.42], [-4.9, -3.91, 43.44], [-9.33, -5.34, 41.5], [-6.38, -5.34, 41.55], [-7.85, -3.91, 39.59], [-7.85, -6.77, 39.6], [-9.32, -5.33, 37.7], [-6.36, -5.33, 37.66], [-7.81, -3.93, 35.75], [-7.89, -6.78, 35.8], [-9.29, -5.45, 33.65], [-6.37, -5.28, 33.98], [-4.9, -6.77, 43.42], [-13.77, -6.77, 43.44], [-6.37, -8.2, 41.5], [-15.25, -8.19, 41.55], [-4.9, -6.77, 39.59], [-16.73, -9.63, 39.6], [-6.38, -8.2, 37.69], [-15.25, -8.2, 37.65], [-4.89, -6.78, 35.73], [-16.78, -9.64, 35.81], [-6.53, -8.31, 33.85], [-15.24, -8.19, 33.93], [-4.9, -1.05, 43.42], [-1.94, -1.05, 43.44], [-6.37, -2.48, 41.5], [-3.42, -2.48, 41.55], [-4.9, -1.05, 39.59], [-4.9, -3.91, 39.6], [-6.37, -2.47, 37.68], [-3.41, -2.48, 37.7], [-4.84, -1.02, 35.75], [-4.86, -3.88, 35.78], [-6.05, -2.38, 33.66], [-3.27, -2.44, 33.94], [-13.78, -3.91, 43.42], [-10.81, -3.91, 43.44], [-3.42, -5.34, 41.5], [-12.29, -5.34, 41.55], [-13.77, -3.91, 39.59], [-13.77, -6.77, 39.6], [-3.39, -5.34, 37.67], [-12.26, -5.35, 37.67], [-13.66, -3.85, 35.79], [-13.72, -6.75, 35.7], [-3.32, -5.16, 33.86], [-12.16, -5.25, 33.94], [-7.86, -9.63, 43.42], [-16.73, -9.63, 43.44], [-9.33, -11.05, 41.5], [-6.38, -11.05, 41.55], [-7.85, -9.63, 39.59], [-1.94, -1.05, 39.6], [-9.39, -11.05, 37.73], [-6.4, -11.06, 37.7], [-7.97, -9.68, 35.81], [-1.98, -1.07, 35.87], [-9.54, -11.07, 33.55], [-6.62, -11.13, 34.02], [-10.82, -1.05, 43.42], [-7.86, -1.05, 43.44], [-12.29, -2.48, 41.5], [-9.33, -2.48, 41.55], [-10.81, -1.05, 39.59], [-10.81, -3.91, 39.6], [-12.25, -2.5, 37.73], [-9.3, -2.48, 37.65], [-10.9, -1.07, 35.8], [-10.74, -3.9, 35.73], [-12.1, -2.46, 33.61], [-9.27, -2.52, 33.94], [-13.78, -9.63, 43.42], [-10.81, -9.63, 43.44], [-15.25, -11.05, 41.5], [-12.29, -11.05, 41.55], [-13.77, -9.63, 39.59], [-7.85, -1.05, 39.6], [-15.24, -11.06, 37.67], [-12.32, -11.05, 37.64], [-13.83, -9.61, 35.69], [-7.85, -1.05, 35.66], [-15.63, -11.19, 33.7], [-12.34, -11.03, 33.9]], "relaxed_positions_A": [[-11.84, -8.2, 6.96], [-13.8, -11.09, 7.14], [-13.81, -6.39, 7.15], [-1.97, -1.64, 7.15], [-11.83, -3.49, 7.39], [-11.83, -8.93, 9.31], [-13.8, -10.78, 9.55], [-13.81, -6.03, 9.55], [-1.97, -1.34, 9.57], [-11.84, -4.21, 9.77], [-13.8, -8.1, 12.33], [-11.83, -11.0, 12.57], [-11.83, -6.28, 12.58], [-11.83, -1.57, 12.59], [-1.97, -3.41, 12.85], [-13.8, -8.81, 14.73], [-11.83, -10.66, 14.99], [-11.83, -5.95, 14.99], [-11.83, -1.23, 15.01], [-13.8, -4.12, 15.24], [-11.83, -7.99, 17.76], [-13.8, -10.88, 18.0], [-13.8, -6.17, 18.01], [-1.97, -1.45, 18.02], [-11.83, -3.3, 18.28], [-11.83, -8.7, 20.16], [-13.8, -10.55, 20.42], [-13.8, -5.83, 20.43], [-1.97, -1.12, 20.44], [-11.83, -4.01, 20.68], [-13.8, -7.88, 23.2], [-11.83, -10.77, 23.44], [-11.83, -6.05, 23.45], [-11.83, -1.34, 23.45], [-1.97, -3.19, 23.71], [-13.8, -8.59, 25.6], [-11.83, -10.43, 25.86], [-11.83, -5.72, 25.86], [-11.83, -1.0, 25.87], [-13.8, -3.9, 26.11], [-12.08, -7.59, 28.88], [-13.73, -10.79, 29.44], [-13.99, -6.05, 29.97], [-1.76, -1.52, 28.33], [-11.8, -3.19, 28.83], [-11.15, -7.84, 31.33], [-13.94, -9.75, 32.1], [-13.68, -6.46, 32.42], [-1.95, -1.05, 32.5], [-12.56, -4.01, 31.07], [-7.89, -8.2, 6.96], [-9.86, -11.09, 7.14], [-9.86, -6.39, 7.15], [-9.86, -1.64, 7.15], [-7.89, -3.49, 7.39], [-7.89, -8.93, 9.31], [-9.86, -10.78, 9.55], [-9.86, -6.03, 9.55], [-9.86, -1.34, 9.57], [-7.89, -4.21, 9.77], [-9.86, -8.1, 12.33], [-7.89, -11.0, 12.57], [-7.89, -6.28, 12.58], [-7.89, -1.57, 12.59], [-9.86, -3.41, 12.85], [-9.86, -8.81, 14.73], [-7.89, -10.66, 14.99], [-7.89, -5.95, 14.99], [-7.89, -1.23, 15.01], [-9.86, -4.12, 15.24], [-7.89, -7.99, 17.76], [-9.86, -10.88, 18.0], [-9.86, -6.17, 18.01], [-9.86, -1.45, 18.02], [-7.89, -3.3, 18.28], [-7.89, -8.7, 20.16], [-9.86, -10.55, 20.42], [-9.86, -5.83, 20.43], [-9.86, -1.12, 20.44], [-7.89, -4.01, 20.68], [-9.86, -7.88, 23.2], [-7.89, -10.77, 23.44], [-7.89, -6.05, 23.45], [-7.89, -1.34, 23.45], [-9.86, -3.19, 23.71], [-9.86, -8.59, 25.6], [-7.89, -10.43, 25.86], [-7.89, -5.72, 25.86], [-7.89, -1.0, 25.87], [-9.86, -3.9, 26.11], [-8.03, -7.73, 28.62], [-10.14, -10.46, 28.84], [-9.97, -5.9, 28.86], [-9.45, -1.21, 29.17], [-7.95, -3.07, 29.47], [-8.11, -7.23, 32.46], [-8.83, -9.6, 30.78], [-10.44, -5.65, 31.3], [-10.28, -1.5, 32.12], [-7.73, -3.78, 32.05], [-15.78, -8.2, 6.96], [-5.92, -11.09, 7.14], [-5.92, -6.39, 7.15], [-5.91, -1.64, 7.15], [-3.94, -3.49, 7.39], [-15.77, -8.93, 9.31], [-5.92, -10.78, 9.55], [-5.92, -6.03, 9.55], [-5.91, -1.34, 9.57], [-3.95, -4.21, 9.77], [-5.92, -8.1, 12.33], [-15.77, -11.0, 12.57], [-3.94, -6.28, 12.58], [-3.94, -1.57, 12.59], [-5.92, -3.41, 12.85], [-5.92, -8.81, 14.73], [-15.77, -10.66, 14.99], [-3.94, -5.95, 14.99], [-3.94, -1.23, 15.01], [-5.92, -4.12, 15.24], [-15.77, -7.99, 17.76], [-5.92, -10.88, 18.0], [-5.92, -6.17, 18.01], [-5.92, -1.45, 18.02], [-3.94, -3.3, 18.28], [-15.77, -8.7, 20.16], [-5.92, -10.55, 20.42], [-5.92, -5.83, 20.43], [-5.92, -1.12, 20.44], [-3.94, -4.01, 20.68], [-5.92, -7.88, 23.2], [-15.77, -10.77, 23.44], [-3.94, -6.05, 23.45], [-3.94, -1.34, 23.45], [-5.92, -3.19, 23.71], [-5.92, -8.59, 25.6], [-15.77, -10.43, 25.86], [-3.94, -5.72, 25.86], [-3.94, -1.0, 25.87], [-5.92, -3.9, 26.11], [-4.34, -7.57, 28.68], [-5.4, -9.86, 28.52], [-6.21, -6.07, 29.53], [-5.7, -0.93, 29.38], [-3.52, -2.64, 29.59], [-5.51, -9.91, 32.48], [-6.5, -11.2, 30.27], [-4.94, -6.75, 32.79], [-5.42, -0.6, 32.08], [-4.44, -3.82, 31.79], [-10.83, -6.76, 43.51], [-7.87, -6.76, 43.53], [-12.3, -8.19, 41.59], [-9.34, -8.18, 41.64], [-10.82, -6.76, 39.68], [-10.82, -9.62, 39.68], [-12.32, -8.2, 37.76], [-9.36, -8.18, 37.77], [-10.79, -6.76, 35.83], [-10.89, -9.63, 35.76], [-12.17, -8.09, 33.61], [-9.4, -8.29, 34.0], [-7.87, -3.9, 43.51], [-4.91, -3.9, 43.53], [-9.34, -5.33, 41.59], [-6.39, -5.33, 41.64], [-7.86, -3.9, 39.68], [-7.86, -6.76, 39.68], [-9.33, -5.31, 37.78], [-6.37, -5.32, 37.74], [-7.83, -3.92, 35.82], [-7.9, -6.78, 35.87], [-9.32, -5.45, 33.71], [-6.37, -5.22, 34.01], [-4.91, -6.76, 43.51], [-13.78, -6.76, 43.53], [-6.38, -8.19, 41.59], [-15.26, -8.18, 41.64], [-4.91, -6.76, 39.68], [-16.74, -9.62, 39.68], [-6.38, -8.19, 37.77], [-15.26, -8.19, 37.73], [-4.91, -6.77, 35.78], [-16.79, -9.65, 35.84], [-6.58, -8.33, 33.88], [-15.21, -8.2, 33.98], [-4.91, -1.04, 43.51], [-1.95, -1.04, 43.53], [-6.38, -2.47, 41.59], [-3.43, -2.47, 41.64], [-4.91, -1.04, 39.68], [-4.91, -3.9, 39.68], [-6.39, -2.46, 37.76], [-3.42, -2.47, 37.77], [-4.86, -0.99, 35.79], [-4.87, -3.85, 35.85], [-6.01, -2.35, 33.66], [-3.22, -2.41, 33.99], [-13.79, -3.9, 43.51], [-10.82, -3.9, 43.53], [-3.43, -5.33, 41.59], [-12.3, -5.33, 41.64], [-13.78, -3.9, 39.68], [-13.78, -6.76, 39.68], [-3.42, -5.33, 37.75], [-12.28, -5.34, 37.75], [-13.66, -3.82, 35.88], [-13.71, -6.73, 35.78], [-3.33, -5.12, 33.93], [-12.17, -5.22, 33.99], [-7.87, -9.62, 43.51], [-16.74, -9.62, 43.53], [-9.34, -11.04, 41.59], [-6.39, -11.04, 41.64], [-7.86, -9.62, 39.68], [-1.95, -1.04, 39.68], [-9.41, -11.03, 37.82], [-6.4, -11.05, 37.77], [-7.97, -9.67, 35.89], [-1.97, -1.05, 35.94], [-9.56, -11.08, 33.57], [-6.64, -11.13, 34.05], [-10.83, -1.04, 43.51], [-7.87, -1.04, 43.53], [-12.3, -2.47, 41.59], [-9.34, -2.47, 41.64], [-10.82, -1.04, 39.68], [-10.82, -3.9, 39.68], [-12.25, -2.49, 37.82], [-9.31, -2.46, 37.74], [-10.87, -1.08, 35.84], [-10.75, -3.89, 35.79], [-12.09, -2.43, 33.65], [-9.26, -2.55, 33.93], [-13.79, -9.62, 43.51], [-10.82, -9.62, 43.53], [-15.26, -11.04, 41.59], [-12.3, -11.04, 41.64], [-13.78, -9.62, 39.68], [-7.86, -1.04, 39.68], [-15.25, -11.05, 37.77], [-12.33, -11.04, 37.71], [-13.83, -9.62, 35.77], [-7.87, -1.05, 35.7], [-15.66, -11.2, 33.68], [-12.38, -10.99, 33.89]], "largest_force_eV_per_A": 0.051}, "notes_on_the_results": {"warnings": ["The joined cell has rearranged, moving an atom of S in Sb₂AsS₂ by 2.6 Å, and another search could end elsewhere.", "The crystals have begun to react or mix, and the values include that. These atoms have lost at least half of their shortest bonds to their own crystal, and are bonded to the other: 1 Sb of Sb₂AsS₂ (from S to Al), 3 S of Sb₂AsS₂ (from Sb to Al) and 1 Sb of Sb₂AsS₂ (from As to Al)."]}, "run_times": ["structure search with the learned potential PET-MAD and D3 (246 atoms): 627 s on 16 vCPUs (AMD EPYC).", "r²SCAN+rVV10 potentials and edges of a bulk crystal in our DFT code (10 atoms): 7 s on 16 vCPUs (AMD EPYC).", "HSE06 band edges of a bulk crystal in our DFT code (10 atoms): 13 s on 16 vCPUs (AMD EPYC).", "r²SCAN+rVV10 relaxation of a slab in our DFT code, 3 runs (96 to 246 atoms): 66 to 901 s each on 16 vCPUs (AMD EPYC, Intel Xeon).", "r²SCAN+rVV10 single point of a slab in our DFT code (246 atoms): 462 s on 60 vCPUs (AMD EPYC).", "r²SCAN+rVV10 single point of a slab in our DFT code, 2 runs (96 to 150 atoms): 138 to 305 s each on 16 vCPUs (AMD EPYC)."]}